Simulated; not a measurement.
{"series": "Selective deposition: HfCp(OMe)₃ [(cyclopentadienyl)trimethoxohafnium] on a layer of AcOH [acetic acid] on each surface", "what_changes": "the surface", "about": "These values are gathered from the members' own records, and the series may have further members that aren't given here. A pair of members is compared in the methods that have both. The methods disagree on it if two put it in opposite orders, each by more than any stated margin, and it's otherwise too close to tell if one is within that margin. Signs are counted likewise. A percentage is null where the mean size is within the margin. Agreement between methods doesn't show that they're right.", "quantities": [{"quantity": "the whole precursor's adsorption energy on the full layer, in eV", "methods_and_checks": ["Plane-wave PAW DFT on slabs in the DFT code. Learned potentials proposed the structures, r²SCAN+rVV10 converged them, and any other method is a single point on those. Energies have no zero-point terms. Each member has the fastest of its searched reactions, by transition-state theory at 250 °C and 10 Pa, so the sort can change along the series. A product can fall back until its by-product leaves, or until a further step uses it up, which is assumed to take a second. An H atom that splits off an arriving molecule on a metal is assumed not to return. The layer is one packing in a small periodic cell, on an ideal slab, and a missing molecule repeats in every cell. A real layer has a range of gaps, and boundaries and dirt, and can spread aside to make room. A co-reactant can also change it, as by hydrolysing a silane's remaining ligands. So these numbers don't say whether a real film grows. No barrier in a layer has been checked against a measurement. Forty cases on layers were searched again, from another seed and with twice the effort. In r²SCAN+rVV10, 76 bound states moved by 0.06 eV on average (5% of the binding), and three were lower by 0.2 to 0.9 eV. 126 reactions' tops moved by 0.15 eV (13% of their mean distance from the gas's level): 12 were lower by 0.2 to 1.3 eV, and 14 higher by 0.2 to 1.0. So the fastest rate at 250 °C moved over a hundredfold on 17 of 75 faces. Both searches share their potentials and their rules for sites, and can miss the same path. These are calculated steps on ideal slabs, and no forecast of whether or where a film grows, even where the methods agree. A rule that we built on such steps called 22 of 50 published cases of selective deposition rightly (44%), where always saying “no selectivity” gets 25."], "members": [{"member": "amorphous HfO₂ with 6.7 OH per nm²", "r²SCAN+rVV10": -0.91, "rev-vdW-DF2": -0.69, "optB88-vdW": -0.99, "HSE06-D3(BJ)": -0.85, "ωB97M-V": -0.98}, {"member": "amorphous SiO₂ with 4.1 OH per nm²", "r²SCAN+rVV10": -0.86, "rev-vdW-DF2": -0.65, "optB88-vdW": -1.03, "HSE06-D3(BJ)": -0.75, "ωB97M-V": -0.93}, {"member": "amorphous Si₃N₄ with 4.3 NH₂ and 4.3 NH per nm²", "r²SCAN+rVV10": -0.83, "rev-vdW-DF2": -0.6, "optB88-vdW": -0.97, "HSE06-D3(BJ)": -0.71, "ωB97M-V": -0.97}, {"member": "bare Cu(111)", "r²SCAN+rVV10": -0.5, "rev-vdW-DF2": -0.38, "optB88-vdW": -0.62}, {"member": "bare Ru(0001)", "r²SCAN+rVV10": -0.55, "rev-vdW-DF2": -0.45, "optB88-vdW": -0.69}, {"member": "bare W(110)", "r²SCAN+rVV10": -0.58, "rev-vdW-DF2": -0.47, "optB88-vdW": -0.7}], "agreement": {"margin": 0.1, "all methods": {"on_each_member's_sign": {"agree": 6, "disagree": 0}, "on_each_pair's_order": {"agree": 9, "disagree": 0, "too_close_to_tell": 6}}, "rev-vdW-DF2 against r²SCAN+rVV10": {"on_each_member's_sign": {"agree": 6, "disagree": 0}, "on_each_pair's_order": {"agree": 9, "disagree": 0, "too_close_to_tell": 6}, "mean_difference": 0.165, "mean_absolute_difference_as_percent_of_the_mean_size": 23.4, "mean_absolute_difference_in_changes_between_members_as_percent_of_their_mean_size": 33.1}, "optB88-vdW against r²SCAN+rVV10": {"on_each_member's_sign": {"agree": 6, "disagree": 0}, "on_each_pair's_order": {"agree": 9, "disagree": 0, "too_close_to_tell": 6}, "mean_difference": -0.128, "mean_absolute_difference_as_percent_of_the_mean_size": 18.2, "mean_absolute_difference_in_changes_between_members_as_percent_of_their_mean_size": 16.4}, "HSE06-D3(BJ) against r²SCAN+rVV10": {"on_each_member's_sign": {"agree": 3, "disagree": 0}, "on_each_pair's_order": {"agree": 0, "disagree": 0, "too_close_to_tell": 3}, "mean_difference": 0.0967, "mean_absolute_difference_as_percent_of_the_mean_size": 11.2, "mean_absolute_difference_in_changes_between_members_as_percent_of_their_mean_size": null}, "ωB97M-V against r²SCAN+rVV10": {"on_each_member's_sign": {"agree": 3, "disagree": 0}, "on_each_pair's_order": {"agree": 0, "disagree": 0, "too_close_to_tell": 3}, "mean_difference": -0.0933, "mean_absolute_difference_as_percent_of_the_mean_size": 10.8, "mean_absolute_difference_in_changes_between_members_as_percent_of_their_mean_size": null}}}, {"quantity": "the whole precursor's adsorption energy on the layer with one molecule missing, in eV", "methods_and_checks": ["Plane-wave PAW DFT on slabs in the DFT code. Learned potentials proposed the structures, r²SCAN+rVV10 converged them, and any other method is a single point on those. Energies have no zero-point terms. Each member has the fastest of its searched reactions, by transition-state theory at 250 °C and 10 Pa, so the sort can change along the series. A product can fall back until its by-product leaves, or until a further step uses it up, which is assumed to take a second. An H atom that splits off an arriving molecule on a metal is assumed not to return. The layer is one packing in a small periodic cell, on an ideal slab, and a missing molecule repeats in every cell. A real layer has a range of gaps, and boundaries and dirt, and can spread aside to make room. A co-reactant can also change it, as by hydrolysing a silane's remaining ligands. So these numbers don't say whether a real film grows. No barrier in a layer has been checked against a measurement. Forty cases on layers were searched again, from another seed and with twice the effort. In r²SCAN+rVV10, 76 bound states moved by 0.06 eV on average (5% of the binding), and three were lower by 0.2 to 0.9 eV. 126 reactions' tops moved by 0.15 eV (13% of their mean distance from the gas's level): 12 were lower by 0.2 to 1.3 eV, and 14 higher by 0.2 to 1.0. So the fastest rate at 250 °C moved over a hundredfold on 17 of 75 faces. Both searches share their potentials and their rules for sites, and can miss the same path. These are calculated steps on ideal slabs, and no forecast of whether or where a film grows, even where the methods agree. A rule that we built on such steps called 22 of 50 published cases of selective deposition rightly (44%), where always saying “no selectivity” gets 25."], "members": [{"member": "amorphous HfO₂ with 6.7 OH per nm²", "r²SCAN+rVV10": -0.91, "rev-vdW-DF2": -0.64, "optB88-vdW": -0.97, "HSE06-D3(BJ)": -0.84, "ωB97M-V": -1.07}, {"member": "amorphous SiO₂ with 4.1 OH per nm²", "r²SCAN+rVV10": -1.16, "rev-vdW-DF2": -0.9, "optB88-vdW": -1.28, "HSE06-D3(BJ)": -1.04, "ωB97M-V": -1.29}, {"member": "amorphous Si₃N₄ with 4.3 NH₂ and 4.3 NH per nm²", "r²SCAN+rVV10": -1.01, "rev-vdW-DF2": -0.86, "optB88-vdW": -1.24, "HSE06-D3(BJ)": -1.01, "ωB97M-V": -1.14}, {"member": "bare Cu(111)", "r²SCAN+rVV10": -0.82, "rev-vdW-DF2": -0.63, "optB88-vdW": -0.94}, {"member": "bare Ru(0001)", "r²SCAN+rVV10": -0.88, "rev-vdW-DF2": -0.64, "optB88-vdW": -0.96}, {"member": "bare W(110)", "r²SCAN+rVV10": -0.48, "rev-vdW-DF2": -0.38, "optB88-vdW": -0.59}], "agreement": {"margin": 0.1, "all methods": {"on_each_member's_sign": {"agree": 6, "disagree": 0}, "on_each_pair's_order": {"agree": 10, "disagree": 0, "too_close_to_tell": 5}}, "rev-vdW-DF2 against r²SCAN+rVV10": {"on_each_member's_sign": {"agree": 6, "disagree": 0}, "on_each_pair's_order": {"agree": 10, "disagree": 0, "too_close_to_tell": 5}, "mean_difference": 0.202, "mean_absolute_difference_as_percent_of_the_mean_size": 23.0, "mean_absolute_difference_in_changes_between_members_as_percent_of_their_mean_size": 30.8}, "optB88-vdW against r²SCAN+rVV10": {"on_each_member's_sign": {"agree": 6, "disagree": 0}, "on_each_pair's_order": {"agree": 10, "disagree": 0, "too_close_to_tell": 5}, "mean_difference": -0.12, "mean_absolute_difference_as_percent_of_the_mean_size": 13.7, "mean_absolute_difference_in_changes_between_members_as_percent_of_their_mean_size": 24.5}, "HSE06-D3(BJ) against r²SCAN+rVV10": {"on_each_member's_sign": {"agree": 3, "disagree": 0}, "on_each_pair's_order": {"agree": 1, "disagree": 0, "too_close_to_tell": 2}, "mean_difference": 0.0633, "mean_absolute_difference_as_percent_of_the_mean_size": 6.2, "mean_absolute_difference_in_changes_between_members_as_percent_of_their_mean_size": 48.0}, "ωB97M-V against r²SCAN+rVV10": {"on_each_member's_sign": {"agree": 3, "disagree": 0}, "on_each_pair's_order": {"agree": 2, "disagree": 0, "too_close_to_tell": 1}, "mean_difference": -0.14, "mean_absolute_difference_as_percent_of_the_mean_size": 13.6, "mean_absolute_difference_in_changes_between_members_as_percent_of_their_mean_size": 12.0}}}, {"quantity": "the energy of the fastest reaction's top on the layer with one molecule missing, from the reactants, in eV", "methods_and_checks": ["Plane-wave PAW DFT on slabs in the DFT code. Learned potentials proposed the structures, r²SCAN+rVV10 converged them, and any other method is a single point on those. Energies have no zero-point terms. Each member has the fastest of its searched reactions, by transition-state theory at 250 °C and 10 Pa, so the sort can change along the series. A product can fall back until its by-product leaves, or until a further step uses it up, which is assumed to take a second. An H atom that splits off an arriving molecule on a metal is assumed not to return. The layer is one packing in a small periodic cell, on an ideal slab, and a missing molecule repeats in every cell. A real layer has a range of gaps, and boundaries and dirt, and can spread aside to make room. A co-reactant can also change it, as by hydrolysing a silane's remaining ligands. So these numbers don't say whether a real film grows. No barrier in a layer has been checked against a measurement. Forty cases on layers were searched again, from another seed and with twice the effort. In r²SCAN+rVV10, 76 bound states moved by 0.06 eV on average (5% of the binding), and three were lower by 0.2 to 0.9 eV. 126 reactions' tops moved by 0.15 eV (13% of their mean distance from the gas's level): 12 were lower by 0.2 to 1.3 eV, and 14 higher by 0.2 to 1.0. So the fastest rate at 250 °C moved over a hundredfold on 17 of 75 faces. Both searches share their potentials and their rules for sites, and can miss the same path. These are calculated steps on ideal slabs, and no forecast of whether or where a film grows, even where the methods agree. A rule that we built on such steps called 22 of 50 published cases of selective deposition rightly (44%), where always saying “no selectivity” gets 25."], "members": [{"member": "amorphous HfO₂ with 6.7 OH per nm²", "note": "O–H* + HfCp(OMe)₃ → O–Hf(C₅H₅)(OMe)₂* + MeOH. Somewhere on its path other bonds changed too, or an inhibitor was pushed up.", "r²SCAN+rVV10": -0.34, "rev-vdW-DF2": 0.23, "optB88-vdW": -0.28, "HSE06-D3(BJ)": 0.07, "ωB97M-V": -0.49}, {"member": "amorphous SiO₂ with 4.1 OH per nm²", "note": "O–H* + HfCp(OMe)₃ → O–Hf(C₅H₅)(OMe)₂* + MeOH.", "r²SCAN+rVV10": -0.62, "rev-vdW-DF2": -0.47, "optB88-vdW": -0.86, "HSE06-D3(BJ)": -0.63, "ωB97M-V": -0.64}, {"member": "amorphous Si₃N₄ with 4.3 NH₂ and 4.3 NH per nm²", "note": "N–H* + HfCp(OMe)₃ → N–Hf(C₅H₅)(OMe)₂* + MeOH.", "r²SCAN+rVV10": -0.15, "rev-vdW-DF2": 0.23, "optB88-vdW": -0.18, "HSE06-D3(BJ)": 0.03, "ωB97M-V": -0.22}, {"member": "bare Cu(111)", "note": "HfCp(OMe)₃ → Hf(C₅H₅)(OMe)₂* + OMe*. Somewhere on its path inhibitors have moved across the face, with no barrier calculated for that.", "r²SCAN+rVV10": 0.06, "rev-vdW-DF2": 0.56, "optB88-vdW": 0.13}, {"member": "bare Ru(0001)", "note": "HfCp(OMe)₃ → C₈H₁₃HfO₃* + H*, by C–H scission.", "r²SCAN+rVV10": 0.68, "rev-vdW-DF2": 1.05, "optB88-vdW": 0.82}, {"member": "bare W(110)", "note": "HfCp(OMe)₃ → C₈H₁₃HfO₃* + H*, by C–H scission, where the product has changes beyond this equation (1 C–C bond formed with an inhibitor's C). Somewhere on its path other bonds changed too, or an inhibitor was pushed up.", "r²SCAN+rVV10": 1.3, "rev-vdW-DF2": 1.62, "optB88-vdW": 1.4}], "agreement": {"margin": 0.1, "all methods": {"on_each_member's_sign": {"agree": 3, "disagree": 2, "too_close_to_tell": 1}, "on_each_pair's_order": {"agree": 14, "disagree": 0, "too_close_to_tell": 1}}, "rev-vdW-DF2 against r²SCAN+rVV10": {"on_each_member's_sign": {"agree": 3, "disagree": 2, "too_close_to_tell": 1}, "on_each_pair's_order": {"agree": 14, "disagree": 0, "too_close_to_tell": 1}, "mean_difference": 0.382, "mean_absolute_difference_as_percent_of_the_mean_size": 72.7, "mean_absolute_difference_in_changes_between_members_as_percent_of_their_mean_size": 20.6}, "optB88-vdW against r²SCAN+rVV10": {"on_each_member's_sign": {"agree": 5, "disagree": 0, "too_close_to_tell": 1}, "on_each_pair's_order": {"agree": 14, "disagree": 0, "too_close_to_tell": 1}, "mean_difference": 0.0167, "mean_absolute_difference_as_percent_of_the_mean_size": 20.3, "mean_absolute_difference_in_changes_between_members_as_percent_of_their_mean_size": 17.9}, "HSE06-D3(BJ) against r²SCAN+rVV10": {"on_each_member's_sign": {"agree": 1, "disagree": 0, "too_close_to_tell": 2}, "on_each_pair's_order": {"agree": 2, "disagree": 0, "too_close_to_tell": 1}, "mean_difference": 0.193, "mean_absolute_difference_as_percent_of_the_mean_size": 54.1, "mean_absolute_difference_in_changes_between_members_as_percent_of_their_mean_size": 89.4}, "ωB97M-V against r²SCAN+rVV10": {"on_each_member's_sign": {"agree": 3, "disagree": 0}, "on_each_pair's_order": {"agree": 3, "disagree": 0}, "mean_difference": -0.08, "mean_absolute_difference_as_percent_of_the_mean_size": 21.6, "mean_absolute_difference_in_changes_between_members_as_percent_of_their_mean_size": 27.7}}}, {"quantity": "the energy of the fastest reaction's top on the full layer, from the reactants, in eV", "methods_and_checks": ["Plane-wave PAW DFT on slabs in the DFT code. Learned potentials proposed the structures, r²SCAN+rVV10 converged them, and any other method is a single point on those. Energies have no zero-point terms. Each member has the fastest of its searched reactions, by transition-state theory at 250 °C and 10 Pa, so the sort can change along the series. A product can fall back until its by-product leaves, or until a further step uses it up, which is assumed to take a second. An H atom that splits off an arriving molecule on a metal is assumed not to return. The layer is one packing in a small periodic cell, on an ideal slab, and a missing molecule repeats in every cell. A real layer has a range of gaps, and boundaries and dirt, and can spread aside to make room. A co-reactant can also change it, as by hydrolysing a silane's remaining ligands. So these numbers don't say whether a real film grows. No barrier in a layer has been checked against a measurement. Forty cases on layers were searched again, from another seed and with twice the effort. In r²SCAN+rVV10, 76 bound states moved by 0.06 eV on average (5% of the binding), and three were lower by 0.2 to 0.9 eV. 126 reactions' tops moved by 0.15 eV (13% of their mean distance from the gas's level): 12 were lower by 0.2 to 1.3 eV, and 14 higher by 0.2 to 1.0. So the fastest rate at 250 °C moved over a hundredfold on 17 of 75 faces. Both searches share their potentials and their rules for sites, and can miss the same path. These are calculated steps on ideal slabs, and no forecast of whether or where a film grows, even where the methods agree. A rule that we built on such steps called 22 of 50 published cases of selective deposition rightly (44%), where always saying “no selectivity” gets 25."], "members": [{"member": "amorphous SiO₂ with 4.1 OH per nm²", "note": "O–H* + HfCp(OMe)₃ → O–Hf(C₅H₅)(OMe)₂* + MeOH.", "r²SCAN+rVV10": -0.42, "rev-vdW-DF2": -0.13, "optB88-vdW": -0.5, "HSE06-D3(BJ)": -0.16, "ωB97M-V": -0.44}, {"member": "amorphous Si₃N₄ with 4.3 NH₂ and 4.3 NH per nm²", "note": "[C₂H₃O₂]* + HfCp(OMe)₃ → OMe* + [C₂H₃O₂]Hf(C₅H₅)(OMe)₂, where the inhibitor's group is in square brackets. Its top is a constrained structure, and no saddle. Somewhere on its path other bonds changed too, or an inhibitor was pushed up.", "r²SCAN+rVV10": 0.54, "rev-vdW-DF2": 0.78, "optB88-vdW": 0.43, "HSE06-D3(BJ)": 0.72, "ωB97M-V": 0.33}, {"member": "bare Cu(111)", "note": "HfCp(OMe)₃ → Hf(C₅H₅)(OMe)₂* + OMe*. Somewhere on its path inhibitors have moved across the face, with no barrier calculated for that.", "r²SCAN+rVV10": 1.39, "rev-vdW-DF2": 1.9, "optB88-vdW": 1.52}, {"member": "bare Ru(0001)", "note": "HfCp(OMe)₃ → Hf(C₅H₅)(OMe)₂* + OMe*. Its top is a constrained structure, and no saddle. Somewhere on its path inhibitors have moved across the face, with no barrier calculated for that.", "r²SCAN+rVV10": 3.55, "rev-vdW-DF2": 4.06, "optB88-vdW": 3.71}, {"member": "bare W(110)", "note": "HfCp(OMe)₃ → C₈H₁₃HfO₃* + H*, by C–H scission. Somewhere on its path inhibitors have moved across the face, with no barrier calculated for that.", "r²SCAN+rVV10": 2.34, "rev-vdW-DF2": 2.62, "optB88-vdW": 2.31}], "agreement": {"margin": 0.1, "all methods": {"on_each_member's_sign": {"agree": 5, "disagree": 0}, "on_each_pair's_order": {"agree": 10, "disagree": 0}}, "rev-vdW-DF2 against r²SCAN+rVV10": {"on_each_member's_sign": {"agree": 5, "disagree": 0}, "on_each_pair's_order": {"agree": 10, "disagree": 0}, "mean_difference": 0.366, "mean_absolute_difference_as_percent_of_the_mean_size": 22.2, "mean_absolute_difference_in_changes_between_members_as_percent_of_their_mean_size": 7.9}, "optB88-vdW against r²SCAN+rVV10": {"on_each_member's_sign": {"agree": 5, "disagree": 0}, "on_each_pair's_order": {"agree": 10, "disagree": 0}, "mean_difference": 0.014, "mean_absolute_difference_as_percent_of_the_mean_size": 6.2, "mean_absolute_difference_in_changes_between_members_as_percent_of_their_mean_size": 7.7}, "HSE06-D3(BJ) against r²SCAN+rVV10": {"on_each_member's_sign": {"agree": 2, "disagree": 0}, "on_each_pair's_order": {"agree": 1, "disagree": 0}, "mean_difference": 0.22, "mean_absolute_difference_as_percent_of_the_mean_size": 45.8, "mean_absolute_difference_in_changes_between_members_as_percent_of_their_mean_size": 8.3}, "ωB97M-V against r²SCAN+rVV10": {"on_each_member's_sign": {"agree": 2, "disagree": 0}, "on_each_pair's_order": {"agree": 1, "disagree": 0}, "mean_difference": -0.115, "mean_absolute_difference_as_percent_of_the_mean_size": 24.0, "mean_absolute_difference_in_changes_between_members_as_percent_of_their_mean_size": 19.8}}}]}